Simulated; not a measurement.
{"formula": "AcSb5O12", "space_group": "R-3m", "property": "effective masses", "method": {"name": "r²SCAN without spin–orbit coupling or phonons, as the bare bands' conductivity masses, averaged over each edge's carriers at 300 K", "program": "The DFT code and BoltzTraP2 26.3.1", "known_error": "In our tests against HSE06 with spin–orbit coupling, r²SCAN's mean masses were 8% off for the electrons of 12 semiconductors and 13% off for the holes of nine, which were mostly too light."}, "notes": ["A carrier's mass is the harmonic mean over directions.", "The distance to the next band is the least at one k-point, among the states within 0.1 eV of the edge.", "Coordinates of k are in the reciprocal axes of the conventional cell.", "The remaining notes are on the crystal's structure and ground state.", "The gap in r²SCAN is typically 20 to 30% too narrow, by our tests."], "caution": "Some of these results are doubtful; see the notes after them.", "structure": {"cell": {"a": 7.331, "c": 16.994}, "sites": [["Ac", "3a", 0, 0, 0], ["Sb", "6c", 0, 0, 0.3428], ["Sb", "9d", 0.5, 0, 0.5], ["O", "18h", 0.125, 0.875, 0.1357], ["O", "18h", 0.1313, 0.8687, 0.7193]], "relaxed_in": "r²SCAN", "starting_structure": "a guess, made by putting other elements into another crystal's structure, and relaxing or resizing it with learned potentials"}, "values": {"electron_mass_mₑ": 1.4, "electron_masses_by_direction_mₑ": {"in the ab plane": 1.2, "along c": 1.6}, "electron_density_of_states_mass_mₑ": 3.6, "effective_density_of_conduction_states_at_300_K_per_cm3": 1.7e+20, "conduction_bottom_at": "zone-boundary point k = (0.5, 0, 0.5)", "distance_to_the_next_conduction_band_eV": 0.96, "hole_mass_mₑ": 2.5, "hole_masses_by_direction_mₑ": {"in the ab plane": 1.8, "along c": 13}, "hole_density_of_states_mass_mₑ": 9.2, "effective_density_of_valence_states_at_300_K_per_cm3": 7e+20, "valence_top_at": "near k = (0.33, 0.35, 0.5)", "distance_to_the_next_valence_band_eV": 0.09}, "ground_state": {"method": "r²SCAN", "program": "dft", "energy_above_hull_meV_per_atom": 0, "magnetic_order": "none"}, "notes_on_the_results": {"notes": ["HSE06 puts the conduction bottom at zone-boundary point k = (0, 0, 1.5), so the electrons' masses may differ from these.", "HSE06 puts the valence top at zone-boundary point k = (0, 0.5, 1), so the holes' masses may differ from these."]}, "run_times": {"this_property": ["r²SCAN single point with band energies, 2 runs (18 atoms, 50 k-points): 14 s (bands at 1 k-point) and 16 s (bands at 32 k-points) on 4 vCPUs.", "r²SCAN single point with band energies, 4 runs (18 atoms, 50 k-points): from 15 s (bands at 197 k-points) to 30 s (bands at 320 k-points) on 16 vCPUs, summing to 98 s.", "BoltzTraP2, band interpolation and Boltzmann transport (18 atoms, 6 bands, 448 irreducible k-points): 5 s on 4 vCPUs (AMD EPYC).", "Together these used 28 vCPU-minutes."]}}